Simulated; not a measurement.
{"formula": "Tc2O2F3", "space_group": "C2/c", "property": "magnetic ground state among collinear orders", "method": {"name": "r²SCAN", "program": "dft", "known_error": "On insulators without a U in our tests, it told rightly whether a magnet has a net moment or is an antiferromagnet in 124 of 135, missed measured ordered moments by 0.4 μB on average, and gave an order to 9 of 22 that really have none. Its competing phases and elements may have used any of our builds. Put on one zero, their energies agreed within 0.13 meV per atom in nine of ten, but about one magnetic run in fifty ended in another state."}, "notes": ["The moments are spins alone, and a site's is that within a sphere whose radius is about 0.4 of its atom's shortest bond. That holds only a third to three quarters of a 4d or 5d ion's spin."], "caution": "Some of these results are doubtful; see the notes after them.", "values": {"magnetic_order": "antiferromagnetic", "kind_of_order_is_decided_in_this_method": true, "net_moment_μB_per_formula_unit": 0.0, "site_moments_μB": {"Tc": [0.79, -0.79], "O": [0.05, -0.05]}, "list_of_orders": [{"order": "the ground state's order (spins opposed in none of the Tc–Tc pairs at 2.45 Å, all at 3.60 Å, all at 3.69 Å, all at 3.73 Å and none at 3.81 Å)", "energy_meV_per_magnetic_atom": -40}, {"order": "spins opposed in none of the Tc–Tc pairs at 2.45 Å, all at 3.60 Å, all at 3.69 Å, all at 3.73 Å and all at 3.81 Å", "energy_meV_per_magnetic_atom": -40}, {"order": "spins opposed in half of the Tc–Tc pairs at 2.45 Å, half at 3.60 Å, half at 3.69 Å, half at 3.73 Å and half at 3.81 Å", "energy_meV_per_magnetic_atom": -23}, {"order": "spins opposed in none of the Tc–Tc pairs at 2.45 Å, none at 3.60 Å, none at 3.69 Å, none at 3.73 Å and all at 3.81 Å", "energy_meV_per_magnetic_atom": -0.9}, {"order": "parallel spins", "energy_meV_per_magnetic_atom": 0}]}, "structure": {"cell": {"a": 12.449, "b": 5.001, "c": 5.491, "beta": 108.63}, "sites": [["Tc", "8f", 0.1604, 0.2461, 0.3237], ["O", "8f", 0.1984, 0.069, 0.661], ["F", "4e", 0, 0.0983, 0.25], ["F", "8f", 0.104, 0.4287, 0.9763]], "relaxed_in": "r²SCAN", "starting_structure": "a guess, made by putting other elements into another crystal's structure, and relaxing or resizing it with learned potentials"}, "ground_state": {"method": "r²SCAN", "program": "dft", "energy_above_hull_meV_per_atom": 0}, "notes_on_the_results": {"notes": ["By their coarse meshes of k-points, the list's energies can be several meV off.", "Spins are parallel out to 2.44 Å, and opposed in all of the Tc–Tc pairs at 3.61 Å and in all at 3.69 Å. The spins form alternating (010) layers, 2.5 Å apart. The pairs that O bridges at over 140° are Tc–O–Tc at 3.69 Å (141°), all opposed.", "This is the lowest state found from 13 collinear starts. The list's distances and energies, per Tc, are from rougher runs with fewer k-points, on the structure relaxed from parallel spins. With the two compared states relaxed and with the full k-points, this state lies 42 meV per Tc below parallel spins. Started afresh on this state's own structure, with no atom moved, parallel spins lie 43 meV per Tc above it. The list leaves out further states, from +7.5 up. In the list, the states at −0.9 and 0 are metals.", "Without a U, the gap in r²SCAN of a compound with moments on an open d shell can be several times too narrow."]}}